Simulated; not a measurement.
{"formula": "AgGa", "space_group": "R-3m", "property": "Bader charges", "method": {"name": "r²SCAN, with Bader's analysis of the density", "program": "our DFT code", "known_error": "In our tests on over 100 crystals, our DFT code's and VASP's mean charges of an element differed by 0.01 e in the median, and by about 0.3 e at most, in perchlorates, where our DFT code's match a calculation with all the electrons."}, "notes": ["A Bader charge is not an oxidation state: in a salt it's usually smaller, and in an alloy it also counts how the atoms share the space.", "Our own script averages the atoms' charges, and gives any maximum of the density on a bond between two like atoms of a non-metal or metalloid to those atoms.", "Electrons between the atoms, as in an electride, count as an atom's unless the density has a maximum there."], "caution": "The crystal's structure or ground state is in some doubt; see the notes after the results.", "structure": {"cell": {"a": 2.979, "c": 26.693}, "sites": [["Ag", "6c", 0, 0, 0.1231], ["Ga", "6c", 0, 0, 0.3745]], "relaxed_in": "r²SCAN", "starting_structure": "a guess, made by putting other elements into another crystal's structure, and relaxing or resizing it with learned potentials"}, "values": {"mean_charges_e": {"Ag": -0.08, "Ga": 0.08}, "mean_basin_volumes_Å3": {"Ag": 17.8, "Ga": 16.4}}, "ground_state": {"method": "r²SCAN", "program": "our DFT code", "energy_above_hull_meV_per_atom": 43, "magnetic_order": "none"}, "notes_on_the_results": {"notes": ["The remaining notes are on the crystal's structure and ground state.", "Another structure of this formula, one built by analogy with a form of AuGa, in space group Pnma, lies 16 meV per atom below the crystal."]}, "run_times": {"this_property": ["Our DFT code, r²SCAN single point with Bader charges (4 atoms, 3,456 k-points): 42 s on 4 vCPUs (Intel Xeon)."]}}